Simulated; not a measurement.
{"series": "Ordered monolayers: R = benzyl; bare Al(111); 3.63 molecules per nm²", "what_changes": "the head", "about": "These values are gathered from the members' own records, and the series may have further members that aren't given here. A pair of members is compared in the methods that have both. The methods disagree on it if two put it in opposite orders, each by more than any stated margin, and it's otherwise too close to tell if one is within that margin. Signs are counted likewise. A percentage is null where the mean size is within the margin. Agreement between methods doesn't show that they're right.", "quantities": [{"quantity": "the energy of the equation, per molecule, in eV", "methods_and_checks": ["Plane-wave PAW DFT in VASP 6.6.1, at 0 K with no vibrations. rev-vdW-DF2 relaxed the structures, and r²SCAN+rVV10, optB88-vdW and BEEF-vdW are single points on those. This slab is thin: in single points with six more planes, three layers bound 0.05 to 0.14 eV (3 to 4%) more weakly, and their changes of work function were up to 0.1 eV (8%) more negative. These calculations missed our marks against measured monolayers, as their changes of work function are off by 69 to 87%, mostly too negative, and their energies are unchecked. A second, harder search of 55 random layers found a packing over 0.1 eV lower for 3 of them, by up to 0.3 eV (16%). It moved their changes of work function, which depend strongly on the packing, by about 0.14 eV (12%) on average, and by up to 1.6 eV."], "members": [{"member": "R–COOH → RCOO* + ½ H₂", "rev-vdW-DF2": -2.31, "r²SCAN+rVV10": -2.33, "optB88-vdW": -2.61, "BEEF-vdW": -2.02}, {"member": "R–PO(OH)₂ → RPO₃H* + ½ H₂", "rev-vdW-DF2": -2.83, "r²SCAN+rVV10": -2.84, "optB88-vdW": -3.15, "BEEF-vdW": -2.49}, {"member": "R–SH → RS* + ½ H₂", "rev-vdW-DF2": -1.59, "r²SCAN+rVV10": -1.55, "optB88-vdW": -1.76, "BEEF-vdW": -1.33}], "agreement": {"margin": 0.1, "all methods": {"on_each_member's_sign": {"agree": 3, "disagree": 0}, "on_each_pair's_order": {"agree": 3, "disagree": 0}}, "r²SCAN+rVV10 against rev-vdW-DF2": {"on_each_member's_sign": {"agree": 3, "disagree": 0}, "on_each_pair's_order": {"agree": 3, "disagree": 0}, "mean_difference": 0.00333, "mean_absolute_difference_as_percent_of_the_mean_size": 1.0, "mean_absolute_difference_in_changes_between_members_as_percent_of_their_mean_size": 4.8}, "optB88-vdW against rev-vdW-DF2": {"on_each_member's_sign": {"agree": 3, "disagree": 0}, "on_each_pair's_order": {"agree": 3, "disagree": 0}, "mean_difference": -0.263, "mean_absolute_difference_as_percent_of_the_mean_size": 11.7, "mean_absolute_difference_in_changes_between_members_as_percent_of_their_mean_size": 12.1}, "BEEF-vdW against rev-vdW-DF2": {"on_each_member's_sign": {"agree": 3, "disagree": 0}, "on_each_pair's_order": {"agree": 3, "disagree": 0}, "mean_difference": 0.297, "mean_absolute_difference_as_percent_of_the_mean_size": 13.2, "mean_absolute_difference_in_changes_between_members_as_percent_of_their_mean_size": 6.5}}}, {"quantity": "the change of work function, in eV", "methods_and_checks": ["Plane-wave PAW DFT in VASP 6.6.1, at 0 K with no vibrations. rev-vdW-DF2 relaxed the structures, and r²SCAN+rVV10, optB88-vdW and BEEF-vdW are single points on those. This slab is thin: in single points with six more planes, three layers bound 0.05 to 0.14 eV (3 to 4%) more weakly, and their changes of work function were up to 0.1 eV (8%) more negative. These calculations missed our marks against measured monolayers, as their changes of work function are off by 69 to 87%, mostly too negative, and their energies are unchecked. A second, harder search of 55 random layers found a packing over 0.1 eV lower for 3 of them, by up to 0.3 eV (16%). It moved their changes of work function, which depend strongly on the packing, by about 0.14 eV (12%) on average, and by up to 1.6 eV."], "members": [{"member": "R–COOH → RCOO* + ½ H₂", "rev-vdW-DF2": -1.29, "r²SCAN+rVV10": -1.4, "optB88-vdW": -1.26, "BEEF-vdW": -1.22}, {"member": "R–PO(OH)₂ → RPO₃H* + ½ H₂", "rev-vdW-DF2": -1.48, "r²SCAN+rVV10": -1.58, "optB88-vdW": -1.46, "BEEF-vdW": -1.42}, {"member": "R–SH → RS* + ½ H₂", "rev-vdW-DF2": -0.7, "r²SCAN+rVV10": -0.77, "optB88-vdW": -0.66, "BEEF-vdW": -0.63}], "agreement": {"margin": 0.3, "all methods": {"on_each_member's_sign": {"agree": 3, "disagree": 0}, "on_each_pair's_order": {"agree": 2, "disagree": 0, "too_close_to_tell": 1}}, "r²SCAN+rVV10 against rev-vdW-DF2": {"on_each_member's_sign": {"agree": 3, "disagree": 0}, "on_each_pair's_order": {"agree": 2, "disagree": 0, "too_close_to_tell": 1}, "mean_difference": -0.0933, "mean_absolute_difference_as_percent_of_the_mean_size": 8.1, "mean_absolute_difference_in_changes_between_members_as_percent_of_their_mean_size": 5.1}, "optB88-vdW against rev-vdW-DF2": {"on_each_member's_sign": {"agree": 3, "disagree": 0}, "on_each_pair's_order": {"agree": 2, "disagree": 0, "too_close_to_tell": 1}, "mean_difference": 0.03, "mean_absolute_difference_as_percent_of_the_mean_size": 2.6, "mean_absolute_difference_in_changes_between_members_as_percent_of_their_mean_size": 2.6}, "BEEF-vdW against rev-vdW-DF2": {"on_each_member's_sign": {"agree": 3, "disagree": 0}, "on_each_pair's_order": {"agree": 2, "disagree": 0, "too_close_to_tell": 1}, "mean_difference": 0.0667, "mean_absolute_difference_as_percent_of_the_mean_size": 5.8, "mean_absolute_difference_in_changes_between_members_as_percent_of_their_mean_size": 1.3}}}]}